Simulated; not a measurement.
{"property": "how strain changes a point defect's energies", "host": "zinc-blende ZnS", "formula": "ZnS", "defect": "Au on a site of Zn", "symbol": "Au_Zn", "method": "Plane-wave PAW DFT, in a supercell of 256 sites with one k-point away from Γ, Gaussian smearing of 0.01 eV and no symmetry, at 0 K and without vibrations, dispersion or spin–orbit coupling. Each charge starts from its own lowest site, structure and spin, which a search of many sites, rebonded shapes and random moves had found in r²SCAN and HSE06, without strain. Other low shapes or spins were tried again here, and any that came lower was taken. HSE06 relaxed the atoms to 0.005 eV/Å without strain, and to 0.01 at each strain of the series. DD-r²SCAN and r²SCAN each moved the atoms again, without strain. Each method has its own lattice and elastic constants, and its cutoff's middle is 390 eV in HSE06, 450 eV in DD-r²SCAN and 450 eV in r²SCAN. DD-r²SCAN is a dielectric-dependent global hybrid on r²SCAN, whose 18.4% of exact exchange is the inverse of r²SCAN's optical permittivity. G₀W₀ gives only the slope of the host's gap, on r²SCAN's orbitals and lattice and among 6×6×6 k-points. Each relaxed cell was searched for lower electronic states, with an open shell's net spin held. A strained one starts from the unstrained structure and magnetic order, so another form may come lower under strain. Dipoles come from the stress less the perfect supercell's, averaged over the defect's own symmetry. Charged formation energies have Kumagai and Oba's correction, with r²SCAN's static permittivity and its slope in the strain. Their dipoles take the band edge's own slope, in place of the program's estimated offset.", "known_error": "Against measurements, and as a share of their mean size, HSE06 missed the volumes of 12 dopants in Si, Ge, GaAs and diamond by 20% on average, the pressure shifts of 16 levels in Si, Ge, GaAs and InP by 19%, and the traceless dipoles of 6 defects in Si and diamond by 26%, with every clear sign right. Most of those levels' shifts are largely the band's own. No other host was checked, and so no oxide or nitride.", "definitions": "Strain and stress are positive in tension. The conventional cell's a lies along x and its b in the plane of x and y, and tensors are listed as xx, yy, zz, yz, xz and xy. The elastic dipole is minus the formation energy's slope in the strain, with the atoms' chemical potentials fixed. The relaxation volume is that energy's slope in the pressure, where 1 Å³ is 6.24 meV/GPa. It's the crystal's change of volume at a fixed number of sites. An atom's listed neighbours are only its nearest, and may leave out bonds that are over about a tenth longer. A charged defect's values depend on where its electrons go, and have the Fermi level tied to the valence band's top unless they name the conduction band. Where a strain splits either edge, dipoles and slopes take its mean, while the series takes the highest valence state and the lowest conduction one. Under biaxial strain the crystal is a film on the named plane with a free face, and under uniaxial stress a bar along the named direction with free sides, both by linear elasticity. Slopes are for the printed orientation under each equivalent plane or direction. The series takes at each sign the one that lowers the energy most, as if the defect could turn. Each charge is oriented and turned by itself, so the difference of two charges' printed slopes needn't be a level's.", "notes": ["At the charge +1: Another spin lay close in the search, so the spin is uncertain."], "host_crystal": {"space_group": "F-43m", "a_b_c_Å": {"HSE06": [5.425, 5.425, 5.425], "DD-r²SCAN": [5.393, 5.393, 5.393], "r²SCAN": [5.39, 5.39, 5.39]}, "volume_per_atom_Å3": {"HSE06": 19.96, "DD-r²SCAN": 19.61, "r²SCAN": 19.58}, "bulk_modulus_GPa": {"HSE06": 75, "DD-r²SCAN": 80, "r²SCAN": 79}, "elastic_constants_in_HSE06_GPa": {"C11": 103, "C12": 61, "C44": 48}, "band_gap_eV": {"HSE06": 3.28, "DD-r²SCAN": 3.93, "r²SCAN": 2.71}, "gap_under_pressure_meV_per_GPa": {"HSE06": 63.2, "DD-r²SCAN": 61.6, "r²SCAN": 58.5, "G₀W₀": 63.8}, "dipole_to_add_per_unit_charge_for_the_conduction_band_in_HSE06_eV": [4.7, 4.7, 4.7, 0.0, 0.0, 0.0]}, "states": [{"charge": 1, "net_spin_μB": 2, "structure_in_HSE06": {"point_group_within_0.04_Å": "mm2", "in_words": "One Au has 4 S at 2.38 to 2.49 Å, and lies 0.22 Å from a site of Zn, which in the perfect crystal has 4 neighbours at a mean 2.35 Å. The largest moments, in μB, are 0.52 on Au, 0.34 on S, 0.34 on S and 0.16 on S.", "nearest_atoms_Å": ["Au 0.00 0.00 0.00", "S -1.13 -1.48 1.48", "S -1.13 1.48 -1.48", "S 1.57 1.36 1.36", "S 1.57 -1.36 -1.36"]}, "Bader_charges_and_volumes_in_HSE06": "Au +0.36 e and 23.2 Å³; the perfect host's S -0.98 e and 26.7 Å³; the perfect host's Zn +0.98 e and 13.2 Å³", "elastic_dipole_eV": {"HSE06": [1.9, 4.3, 4.3, -2.9, 0.0, 0.0], "DD-r²SCAN": [2.1, 4.6, 4.6, -3.1, 0.0, 0.0], "r²SCAN": [2.0, 4.2, 4.2, -2.8, 0.0, 0.0]}, "relaxation_volume_Å3": {"HSE06": 7.5, "DD-r²SCAN": 7.5, "r²SCAN": 7.0}, "relaxation_volume_with_the_Fermi_level_at_the_conduction_band_Å3": {"HSE06": 17.6, "DD-r²SCAN": 17.4, "r²SCAN": 16.4}, "slopes_of_the_formation_energy": {"meV_per_%_of_biaxial_strain": {"(0 0 1), (0 1 0)": {"HSE06": -12, "DD-r²SCAN": -12, "r²SCAN": -12}, "(1 0 0)": {"HSE06": -63, "DD-r²SCAN": -66, "r²SCAN": -59}}, "meV_per_%_of_strain_under_uniaxial_stress": {"[1 1 0], [1 -1 0], [1 0 -1], [1 0 1]": {"HSE06": -6, "DD-r²SCAN": -6, "r²SCAN": -6}, "[0 1 1]": {"HSE06": -3, "DD-r²SCAN": -3, "r²SCAN": -3}, "[0 1 -1]": {"HSE06": -61, "DD-r²SCAN": -64, "r²SCAN": -57}}}}, {"charge": 0, "net_spin_μB": 1, "structure_in_HSE06": {"point_group_within_0.04_Å": "m", "in_words": "One Au has 4 S at 2.39 to 2.55 Å, and lies 0.23 Å from a site of Zn, which in the perfect crystal has 4 neighbours at a mean 2.35 Å. The largest moments, in μB, are 0.35 on Au, 0.15 on S, 0.12 on S and 0.12 on S.", "nearest_atoms_Å": ["Au 0.00 0.00 0.00", "S 1.12 1.49 1.50", "S 1.12 -1.50 -1.49", "S -1.54 1.40 -1.40", "S -1.56 -1.43 1.43"]}, "Bader_charges_and_volumes_in_HSE06": "Au +0.31 e and 23.6 Å³", "elastic_dipole_eV": {"HSE06": [-0.2, 3.8, 3.8, 0.8, -0.4, 0.4], "DD-r²SCAN": [0.6, 3.9, 3.9, 1.4, -1.2, 1.2], "r²SCAN": [0.3, 4.0, 4.0, 1.0, 0.0, 0.0]}, "relaxation_volume_Å3": {"HSE06": 5.3, "DD-r²SCAN": 5.6, "r²SCAN": 5.5}, "slopes_of_the_formation_energy": {"meV_per_%_of_biaxial_strain": {"(0 0 1), (0 1 0)": {"HSE06": 8, "DD-r²SCAN": 2, "r²SCAN": 5}, "(1 0 0)": {"HSE06": -77, "DD-r²SCAN": -71, "r²SCAN": -76}}, "meV_per_%_of_strain_under_uniaxial_stress": {"[1 1 0], [1 0 -1]": {"HSE06": 0, "DD-r²SCAN": -11, "r²SCAN": 3}, "[1 -1 0], [1 0 1]": {"HSE06": 9, "DD-r²SCAN": 13, "r²SCAN": 3}, "[0 1 1]": {"HSE06": -47, "DD-r²SCAN": -50, "r²SCAN": -49}, "[0 1 -1]": {"HSE06": -31, "DD-r²SCAN": -23, "r²SCAN": -29}}}}, {"charge": -1, "net_spin_μB": 0, "structure_in_HSE06": {"point_group_within_0.04_Å": "-43m", "in_words": "One Au has 4 S at 2.48 to 2.49 Å, and lies on a site of Zn, which in the perfect crystal has 4 neighbours at a mean 2.35 Å.", "nearest_atoms_Å": ["Au 0.00 0.00 0.00", "S -1.43 1.44 -1.44", "S -1.43 -1.43 1.44", "S 1.44 1.44 1.43", "S 1.44 -1.43 -1.44"]}, "Bader_charges_and_volumes_in_HSE06": "Au +0.15 e and 24.7 Å³", "elastic_dipole_eV": {"HSE06": [2.6, 2.6, 2.6, 0.0, 0.0, 0.0], "DD-r²SCAN": [2.7, 2.7, 2.7, 0.0, 0.0, 0.0], "r²SCAN": [2.6, 2.6, 2.6, 0.0, 0.0, 0.0]}, "relaxation_volume_Å3": {"HSE06": 5.5, "DD-r²SCAN": 5.4, "r²SCAN": 5.3}, "relaxation_volume_with_the_Fermi_level_at_the_conduction_band_Å3": {"HSE06": -4.6, "DD-r²SCAN": -4.5, "r²SCAN": -4.0}, "slopes_of_the_formation_energy": {"meV_per_%_of_biaxial_strain": {"(0 0 1), (0 1 0), (1 0 0)": {"HSE06": -21, "DD-r²SCAN": -21, "r²SCAN": -21}}, "meV_per_%_of_strain_under_uniaxial_stress": {"[1 1 0], [1 -1 0], [1 0 -1], [0 1 1], [0 1 -1], [1 0 1]": {"HSE06": -11, "DD-r²SCAN": -11, "r²SCAN": -11}}}}], "levels": [{"transition": "(+1/0)", "above_the_valence_band_eV": {"HSE06": 0.23, "DD-r²SCAN": 0.44, "r²SCAN": 0.03}, "growth_of_its_distance_from_the_valence_band_meV_per_GPa": {"HSE06": -14, "DD-r²SCAN": -12, "r²SCAN": -9}, "growth_of_its_distance_from_the_conduction_band_meV_per_GPa": {"HSE06": 77, "DD-r²SCAN": 74, "r²SCAN": 68}}, {"transition": "(0/-1)", "above_the_valence_band_eV": {"HSE06": 1.01, "DD-r²SCAN": 1.23, "r²SCAN": 0.71}, "growth_of_its_distance_from_the_valence_band_meV_per_GPa": {"HSE06": 1, "DD-r²SCAN": -1, "r²SCAN": -1}, "growth_of_its_distance_from_the_conduction_band_meV_per_GPa": {"HSE06": 62, "DD-r²SCAN": 63, "r²SCAN": 60}}], "agreement_of_the_methods": "Each of the defect's volumes and slopes has 3 methods. Of the 19 that aren't close to zero, they differ on the sign of 1 (the uniaxial slope for the charge 0 on [1 1 0]), and their range is a median 8% of the largest size. They agree on the order of the charges' volumes.", "series_in_HSE06": {"hydrostatic_pressure": {"volume_change_%": [-1.5, 0.0, 1.5], "pressure_GPa": [1.16, 0.0, -1.09], "band_gap_eV": [3.355, 3.284, 3.213], "charge_+1": {"change_in_formation_energy_meV": [53, 0, -52], "the_same_at_the_conduction_band_meV": [124, 0, -123], "mean_distance_from_Au_to_its_4_nearest_S_Å": [2.425, 2.435, 2.444]}, "charge_0": {"change_in_formation_energy_meV": [38, 0, -36], "mean_distance_from_Au_to_its_4_nearest_S_Å": [2.449, 2.459, 2.471]}, "charge_-1": {"change_in_formation_energy_meV": [39, 0, -38], "mean_distance_from_Au_to_its_4_nearest_S_Å": [2.474, 2.485, 2.497]}, "(+1/0)_above_the_valence_band_eV": [0.219, 0.234, 0.25], "(0/-1)_above_the_valence_band_eV": [1.011, 1.009, 1.007]}, "biaxial_strain_on_(0 0 1)_unless_another_is_named": {"strain_%": [-2.0, -1.0, 0.0, 1.0, 2.0], "stress_GPa": [-1.97, -0.95, 0.0, 0.9, 1.75], "volume_change_per_unit_strain": 0.82, "band_gap_eV": [3.3, 3.295, 3.284, 3.194, 3.108], "rise_of_the_valence_top_beyond_its_mean_slope_meV": [58, 27, 0, 50, 95], "what_spin–orbit_coupling_would_add_to_that_rise_meV": [-1, -1, 0, -14, -19], "charge_+1": {"plane": ["(0 0 1)", "(0 0 1)", null, "(1 0 0)", "(1 0 0)"], "change_in_formation_energy_meV": [25, 25, 0, -13, -31], "the_same_at_the_conduction_band_meV": [41, 36, 0, -103, -207], "mean_distance_from_Au_to_its_4_nearest_S_Å": [2.417, 2.427, 2.435, 2.44, 2.446]}, "charge_0": {"plane": ["(0 0 1)", "(0 0 1)", null, "(1 0 0)", "(1 0 0)"], "change_in_formation_energy_meV": [-25, -11, 0, -79, -157], "mean_distance_from_Au_to_its_4_nearest_S_Å": [2.443, 2.449, 2.459, 2.457, 2.46]}, "charge_-1": {"change_in_formation_energy_meV": [-22, -8, 0, -72, -141], "mean_distance_from_Au_to_its_4_nearest_S_Å": [2.473, 2.479, 2.485, 2.492, 2.499]}, "(+1/0)_above_the_valence_band_eV": [0.185, 0.198, 0.234, 0.169, 0.108], "(0/-1)_above_the_valence_band_eV": [1.012, 1.012, 1.009, 1.015, 1.025]}, "uniaxial_stress_along_[1 1 0]_unless_another_is_named": {"strain_%": [-1.0, 0.0, 1.0], "stress_GPa": [-0.96, 0.0, 0.93], "volume_change_per_unit_strain": 0.42, "band_gap_eV": [3.26, 3.284, 3.237], "rise_of_the_valence_top_beyond_its_mean_slope_meV": [42, 0, 25], "what_spin–orbit_coupling_would_add_to_that_rise_meV": [-13, 0, -5], "charge_+1": {"direction": ["[0 1 1]", null, "[0 1 -1]"], "change_in_formation_energy_meV": [44, 0, -34], "the_same_at_the_conduction_band_meV": [20, 0, -81], "mean_distance_from_Au_to_its_4_nearest_S_Å": [2.433, 2.435, 2.438]}, "charge_0": {"direction": ["[1 -1 0]", null, "[0 1 1]"], "change_in_formation_energy_meV": [-14, 0, -47], "mean_distance_from_Au_to_its_4_nearest_S_Å": [2.457, 2.459, 2.463]}, "charge_-1": {"change_in_formation_energy_meV": [-33, 0, -37], "mean_distance_from_Au_to_its_4_nearest_S_Å": [2.482, 2.485, 2.489]}, "(+1/0)_above_the_valence_band_eV": [0.177, 0.234, 0.222], "(0/-1)_above_the_valence_band_eV": [0.99, 1.009, 1.019]}}, "run_times": ["r²SCAN relaxation and search for lower states of the perfect supercell, in the DFT code (256 atoms): 191 s on 32 vCPUs (AMD EPYC).", "r²SCAN relaxation, in the DFT code, 2 runs (256 atoms): 224 to 385 s each on 16 vCPUs (AMD EPYC 9755).", "HSE06 relaxation and search for lower states of the perfect supercell, in the DFT code (256 atoms): 50 s on one H200.", "HSE06 relaxation, in the DFT code, 2 runs (256 atoms): 33 to 36 s each on one H100.", "HSE06 relaxation and search for lower states, in the DFT code, 3 runs (256 atoms): 62 to 104 s each on one H100.", "HSE06 relaxations and searches for lower states under strain of the perfect supercell, in the DFT code, 6 runs (256 atoms): 87 to 178 s each on one H200.", "HSE06 relaxations and searches for lower states under strain of the perfect supercell, in the DFT code (256 atoms): 100 s on one H100.", "HSE06 relaxations and searches for lower states under strain, in the DFT code, 3 runs (256 atoms): 424 to 642 s each on one H100.", "DD-r²SCAN relaxation and search for lower states of the perfect supercell, in the DFT code (256 atoms): 86 s on one H200.", "DD-r²SCAN relaxation and search for lower states, in the DFT code, 3 runs (256 atoms): 105 to 187 s each on one H100.", "r²SCAN relaxation and search for lower states, in the DFT code, 3 runs (256 atoms): 316 to 653 s each on 32 vCPUs (AMD EPYC 9755)."]}